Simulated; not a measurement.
{"property": "binding of a point defect to a dislocation", "host": "W", "host_structure": "bcc", "dislocation": "1/2⟨111⟩ screw dislocation", "burgers_vector": "1/2⟨111⟩, 2.73 Å long", "line": "⟨111⟩", "defect": "interstitial He", "series": ["Interstitials at the 1/2⟨111⟩ screw dislocation in W, by defect", "Interstitial He at the dislocations of W, by dislocation", "Interstitial He at the 1/2⟨111⟩ screw dislocation in bcc elements, by host"], "definition": "The defect's energy in the perfect crystal less that at its best place found at the core, each over the same cell without it, so that a positive value means attraction. The defect is defined by the atoms added and removed, and may take any shape.", "cell": "A periodic cell of 693 atoms, 8.2 Å long along the line, has two straight dislocations of opposite sign. Each lies 24 Å from the nearest other, and the cell was strained to cancel its mean normal stresses across the line, which leaves shear stresses of up to 0.2 GPa. One dislocation takes the defect.", "method": "Plane-wave PAW DFT in our DFT code, at 0 K, with no vibrations or spin–orbit coupling. Every run has a cutoff of 330 eV (the middle of its fade, and below the program's default for many elements), with our DFT code's larger frozen core for W, and Gaussian smearing of 0.25 eV. PBEsol relaxed the structures, at its own lattice. The values in r²SCAN and RPBE are single points on those, scaled to each one's own volume. Each supercell's energy follows our DFT code's search for lower electronic states, magnetic ones included. The reference is a perfect supercell of 216 atoms with the same length along the line. Forces are under 0.02 eV/Å, with the atoms over 11 Å across the line from the defect held, on a 1×1×2 k-mesh that is shifted by a quarter step. Half-shifted meshes of 2×2×8 and 3×3×8 in the two cells, run from the same moments with no new search, change PBEsol's binding by -0.10 eV, which is added to each method's value. They also decide between places within 0.08 eV.", "search": "At the core the learned potential PET-MAD made 80 relaxations, from unlike hollows and other places and from random leaps. DFT relaxed 3 structures: the lowest of those. The perfect crystal was searched likewise, with 3 in DFT.", "known_errors": "This kind of calculation narrowly missed its check against measurements. r²SCAN gave 9 of 13 bindings within a factor of 1.5 (median error 18%), while H in Al, N in Fe, O in Ta and Ag in Al were 36 to 70% too weak. Differences between like cases had 13 of 16 signs right, but a median error of 53%, where 50% was allowed. That covers only the hosts Al, Fe, Ni, Cu, Ag, Ta and W. In a test with embedded-atom potentials, this cell bound a vacancy 0% more strongly in W and 6% more strongly in Fe than a cell over twice as wide. In 5 DFT repeats, a line at least half as long again changed the binding by 0.015 eV (3%) on average. In 11 random cases, a search twice as wide and from another seed changed none by over 0.03 eV (3%). On nine bindings in Al, Cu, Mo and W, eight of them in smaller cells, r²SCAN in VASP differed by 0.012 eV (2%) on average, and by at most 0.035 eV (9%). On 27 in Al, Nb and Ta it differed by 0.029 eV (4%) on average, and most for Fe, whose moments differed too: by 0.12 eV (14%) in Ta, and by 0.23 eV in Nb, where our DFT code found no binding. In 58 tests of r²SCAN, PBEsol and RPBE on small cells, these settings gave forces within 0.5% of those at 600 eV with the default cores.", "binding_energy_eV": {"PBEsol": 1.36, "r²SCAN": 1.34, "RPBE": 1.36}, "agreement": "All find attraction. They span 0.02 eV, or 1% of their mean size.", "by_place": {"about": "PBEsol's binding at each unlike place that it relaxed, on the relaxations' mesh, plus the finer meshes' change of the best place's binding. So the other rows can be 0.1 eV off.", "columns": ["x from the core's middle (Å)", "y", "the clean site's volume (% over the crystal's)", "nearest atoms", "binding (eV)"], "rows": [[0.7, 1.0, 2.8, "2 W at 1.72–1.92 Å", 1.36], [0.0, 0.7, 2.8, "4 W at 1.82–2.24 Å", 1.35]]}, "structures_in_PBEsol": {"about": "Of the main states. Atoms are given in Å from the guest, with z along the line, and at the core y normal to {110}. The crystal's nearest neighbours are 2.73 Å apart. An interstitial's clean site is the six nearest atoms of the clean cell. A Löwdin charge depends on its basis, and suits only a comparison of the two places.", "clean_core": {"atoms_unlike_the_crystal's_by_common_neighbour_analysis_in_2.73_ang_of_line": {"other": 3}}, "at_the_core": {"ang_from_the_core's_middle": 1.2, "clean_site's_Voronoi_volume_percent_over_the_crystal's": 2.8, "nearest_atoms": "2 W at 1.72–1.92 Å", "host_atoms_that_moved_over_0.3_bonds": 0, "Lowdin_charge_e": 0.24, "moment_added_to_the_cell_muB": 0.0, "atoms": ["He 0.00 0.00 0.00", "W -0.93 0.54 1.34", "W -0.78 0.47 -1.69", "W 0.65 -1.96 -1.07", "W 1.95 0.45 1.29", "W 1.98 0.41 -1.51", "W 0.60 -1.83 1.74", "W 0.59 2.67 -0.11", "W -2.02 -1.85 0.10", "W -2.03 2.68 -0.64", "W -3.40 0.45 0.53", "W 3.19 -1.83 0.10", "W -2.03 -1.86 -2.62", "W 0.58 2.69 2.63", "W -2.05 -1.85 2.83", "W 0.59 2.69 -2.84", "W -0.78 0.45 3.92", "W -2.08 2.73 2.10", "W -3.36 0.45 -2.21"]}, "in_the_perfect_crystal": {"nearest_atoms": "4 W at 1.88–1.95 Å", "host_atoms_that_moved_over_0.3_bonds": 0, "Lowdin_charge_e": 0.25, "moment_added_to_the_cell_muB": 0.0, "atoms": ["He 0.00 0.00 0.00", "W 0.33 -1.79 0.46", "W -1.07 0.64 1.44", "W 1.72 0.64 -0.53", "W -1.07 0.64 -1.50", "W 1.59 0.59 2.25", "W 0.30 -1.64 -2.31", "W -2.29 -1.64 -0.49", "W 0.30 2.83 0.42", "W 0.29 -1.64 3.16", "W 2.89 -1.64 1.34", "W -2.28 -1.65 2.25", "W 2.88 -1.65 -1.40", "W 1.59 0.60 -3.22", "W -3.58 0.60 0.42", "W 0.30 2.83 -2.31", "W -2.29 2.84 -0.48"]}}, "run_times": ["PBEsol relaxation of the host alone in the dipole's cell, with a search for lower electronic states, in our DFT code (693 atoms): 180 s on one H200.", "a search of a defect's sites and shapes, with the learned potential PET-MAD, 2 runs (216 to 693 atoms): 339 to 526 s each on 16 vCPUs (AMD EPYC).", "PBEsol relaxation of the defect in the dipole's cell, with a search for lower electronic states, in our DFT code, 3 runs (694 atoms): 183 to 195 s each on one H100.", "PBEsol single point of the host alone in the dipole's cell, on a finer mesh, in our DFT code (693 atoms): 131 s on one H100.", "PBEsol single point of the defect in the dipole's cell, on a finer mesh, in our DFT code, 2 runs (694 atoms): 148 to 154 s each on one H100.", "r²SCAN single point of the defect in the dipole's cell, with a search for lower electronic states, in our DFT code (694 atoms): 250 s on one H100.", "r²SCAN single point of the host alone in the dipole's cell, with a search for lower electronic states, in our DFT code (693 atoms): 254 s on one H200.", "RPBE single point of the defect in the dipole's cell, with a search for lower electronic states, in our DFT code (694 atoms): 144 s on one H100.", "RPBE single point of the host alone in the dipole's cell, with a search for lower electronic states, in our DFT code (693 atoms): 140 s on one H200.", "PBEsol relaxation of the host alone in the perfect supercell, with a search for lower electronic states, in our DFT code (216 atoms): 1,036 s on 8 vCPUs (AMD EPYC).", "PBEsol relaxation of the defect in the perfect supercell, with a search for lower electronic states, in our DFT code, 3 runs (217 atoms): 1,888 to 2,042 s each on 8 vCPUs (Intel Xeon).", "PBEsol single point of the host alone in the perfect supercell, on a finer mesh, in our DFT code (216 atoms): 25 s on one H200.", "PBEsol single point of the defect in the perfect supercell, on a finer mesh, in our DFT code (217 atoms): 35 s on one H100.", "r²SCAN single point of the defect in the perfect supercell, with a search for lower electronic states, in our DFT code (217 atoms): 27 s on one H100.", "r²SCAN single point of the host alone in the perfect supercell, with a search for lower electronic states, in our DFT code (216 atoms): 1,299 s on 8 vCPUs (AMD EPYC).", "RPBE single point of the defect in the perfect supercell, with a search for lower electronic states, in our DFT code (217 atoms): 18 s on one H100.", "RPBE single point of the host alone in the perfect supercell, with a search for lower electronic states, in our DFT code (216 atoms): 767 s on 8 vCPUs (AMD EPYC)."]}